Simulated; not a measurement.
{"material": "TaPd3", "structure_type": "space group I4/mmm", "space_group": "I4/mmm (139)", "method": "Plane-wave PAW DFT in our DFT code, on a perfect, fully ordered crystal. r²SCAN, PBEsol and RPBE each relaxed it at 0 K within its space group, and searched its primitive cell for a lower electronic or magnetic state. Each keeps its own lattice. The main method is r²SCAN, whose lattice and moments any further method takes, with no such search. Spin–orbit coupling is left out unless it's named. The values are thermal means at 295 K over the interpolated bands' Fermi surface, of both spins. ρλ is the resistivity times the mean free path if every state has the same path, and at equal specularity and reflection a lower one usually means that walls and grain boundaries cost less. Its mean is that of the mean conductivity. The ballistic conductance is per area of the named plane. Sheets are counted in the double-zone scheme where the space group sticks bands together. These values have no lab check of their own.", "conventional_cell_by_method": {"r²SCAN": {"a_A": 3.8958, "c_A": 8.0083}, "PBEsol": {"a_A": 3.8757, "c_A": 7.9563}, "RPBE": {"a_A": 3.9539, "c_A": 8.1225}}, "primitive_cell_in_r²SCAN": {"vectors_A": [[-1.9479, 1.9479, 4.0042], [1.9479, -1.9479, 4.0042], [1.9479, 1.9479, -4.0042]], "fractional_sites": [["Ta", 0.0, 0.0, 0.0], ["Pd", 0.5, 0.5, 0.0], ["Pd", 0.75, 0.25, 0.5], ["Pd", 0.25, 0.75, 0.5]]}, "by_method": {"r²SCAN": {"rho_lambda_1e-16_ohm_m2": {"along a": 13.9, "along c": 17.9, "mean": 15.0}, "ballistic_conductance_1e15_S_m2": {"(001)": 0.449, "(100)": 0.504, "(110)": 0.545, "(101)": 0.491, "(111)": 0.533, "mean over all planes": 0.501}, "area_of_both_spins_per_A2": 20.4, "mean_speed_1e5_m_s": 6.35, "states_per_eV_and_atom": 0.33}, "PBEsol": {"rho_lambda_1e-16_ohm_m2": {"along a": 14.0, "along c": 17.2, "mean": 14.9}, "ballistic_conductance_1e15_S_m2": {"(001)": 0.461, "(100)": 0.505, "(110)": 0.544, "(101)": 0.493, "(111)": 0.533, "mean over all planes": 0.504}, "area_of_both_spins_per_A2": 20.5, "mean_speed_1e5_m_s": 6.07, "states_per_eV_and_atom": 0.34}, "RPBE": {"rho_lambda_1e-16_ohm_m2": {"along a": 14.0, "along c": 18.9, "mean": 15.3}, "ballistic_conductance_1e15_S_m2": {"(001)": 0.431, "(100)": 0.496, "(110)": 0.536, "(101)": 0.481, "(111)": 0.524, "mean over all planes": 0.489}, "area_of_both_spins_per_A2": 19.9, "mean_speed_1e5_m_s": 5.86, "states_per_eV_and_atom": 0.366}, "r²SCAN with spin–orbit coupling": {"rho_lambda_1e-16_ohm_m2": {"along a": 14.0, "along c": 18.8, "mean": 15.3}, "ballistic_conductance_1e15_S_m2": {"(001)": 0.429, "(100)": 0.496, "(110)": 0.537, "(101)": 0.482, "(111)": 0.525, "mean over all planes": 0.49}, "area_of_both_spins_per_A2": 20.0, "mean_speed_1e5_m_s": 6.23, "states_per_eV_and_atom": 0.33}, "LAK": {"rho_lambda_1e-16_ohm_m2": {"along a": 13.7, "along c": 18.1, "mean": 14.9}, "ballistic_conductance_1e15_S_m2": {"(001)": 0.442, "(100)": 0.509, "(110)": 0.551, "(101)": 0.496, "(111)": 0.539, "mean over all planes": 0.504}, "area_of_both_spins_per_A2": 20.6, "mean_speed_1e5_m_s": 6.46, "states_per_eV_and_atom": 0.327}, "TASK": {"rho_lambda_1e-16_ohm_m2": {"along a": 13.6, "along c": 18.6, "mean": 14.9}, "ballistic_conductance_1e15_S_m2": {"(001)": 0.438, "(100)": 0.51, "(110)": 0.552, "(101)": 0.495, "(111)": 0.539, "mean over all planes": 0.502}, "area_of_both_spins_per_A2": 20.5, "mean_speed_1e5_m_s": 6.78, "states_per_eV_and_atom": 0.311}, "HSE06": {"rho_lambda_1e-16_ohm_m2": {"along a": 13.6, "along c": 19.1, "mean": 15.1}, "ballistic_conductance_1e15_S_m2": {"(001)": 0.429, "(100)": 0.508, "(110)": 0.549, "(101)": 0.492, "(111)": 0.536, "mean over all planes": 0.498}, "area_of_both_spins_per_A2": 20.3, "mean_speed_1e5_m_s": 7.44, "states_per_eV_and_atom": 0.279}}, "no_result": {"r²SCAN in VASP": "It stopped with an error."}, "mean_rho_lambda": {"range_across_methods_as_percent_of_their_mean": 3.1, "over_copper's_in_the_same_functional": {"r²SCAN": 2.28, "PBEsol": 2.28, "RPBE": 2.22, "r²SCAN with spin–orbit coupling": 2.32, "LAK": 2.26, "TASK": 2.27, "HSE06": 2.29}}, "sheets_in_r²SCAN_at_0_K_with_at_least_1_percent_of_the_area": [{"copies": 1, "form": "open", "percent_of_the_area": 88.0, "mean_speed_1e5_m_s": 5.92}, {"copies": 1, "form": "closed, around holes", "percent_of_the_area": 9.4, "mean_speed_1e5_m_s": 9.76}, {"copies": 2, "form": "closed, around holes", "percent_of_the_area": 2.9, "mean_speed_1e5_m_s": 7.56}], "percent_of_the_projected_states_within_0.1_eV_of_the_Fermi_level_in_r²SCAN": {"Ta s": 4, "Ta p": 3, "Ta d": 45, "Pd s": 6, "Pd p": 10, "Pd d": 31}, "run_times": ["r²SCAN relaxation of the crystal, with a search for lower electronic states, in our DFT code (4 atoms): 297 s on 32 vCPUs (Intel Xeon).", "PBEsol relaxation of the crystal, with a search for lower electronic states, in our DFT code (4 atoms): 223 s on 32 vCPUs (AMD EPYC 9755).", "RPBE relaxation of the crystal, with a search for lower electronic states, in our DFT code (4 atoms): 251 s on 32 vCPUs (AMD EPYC).", "r²SCAN Fermi surface, in our DFT code (4 atoms): 35 s on 16 vCPUs (Intel Xeon 6975P-C).", "PBEsol Fermi surface, in our DFT code (4 atoms): 22 s on 16 vCPUs (AMD EPYC 9755).", "RPBE Fermi surface, in our DFT code (4 atoms): 15 s on 16 vCPUs (AMD EPYC).", "r²SCAN with spin–orbit coupling Fermi surface, in our DFT code (4 atoms): 44 s on 16 vCPUs (AMD EPYC).", "LAK Fermi surface, in our DFT code (4 atoms): 21 s on 16 vCPUs (AMD EPYC).", "TASK Fermi surface, in our DFT code (4 atoms): 29 s on 16 vCPUs (Intel Xeon).", "HSE06 Fermi surface, in our DFT code (4 atoms): 73 s on 16 vCPUs (Intel Xeon 6975P-C)."]}